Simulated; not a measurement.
{"material": "P2₁ HfZrO₄(001) [ferroelectric hafnia (100)] on I4/mmm Ba₂ZrS₄(001)", "family": "junctions of semiconductors and insulators", "design": {"substrate": "Ba2ZrS4", "film": "HfZrO4 P2_1", "fit": 1}, "method": "One abrupt interface between two stoichiometric slabs in vacuum, at 0 K, with the film strained to the substrate. Indices are on the axes of each space group's standard setting. Each crystal was relaxed beforehand in r²SCAN+rVV10 in VASP. The learned potential PET-MAD ranked its faces and endings, and with D3 chose the arrangement, and but for magnetic metals and some other magnets set the film's thinning and inner displacements and each slab's far face, which DFT holds as they are. r²SCAN+rVV10 in our DFT code (PAW, 480 eV, dipole correction) relaxed up to 6 Å on each side of the interface, and the same atoms of each slab alone, for up to three pairs of endings. The values are those of the pair with the highest work of separation less the cost of its two cuts, which is the potential's less what the bare slabs gain in DFT. Band edges are those of the unstrained bulk crystals in HSE06, plus any spin–orbit shift from r²SCAN in VASP, lined up by the atoms' potentials in each slab's middle, and followed to the interface along any field there.", "check_against_measurements": {"summary": "The valence offsets were compared with published measurements on 103 pairs, whatever face was measured, and the conduction offsets on 40, many of them derived from measured gaps. They were 0.91 and 0.93 eV off (root mean square). Half of the valence offsets were within 0.38 eV, but 19 missed by over 1 eV, and the worst by 3.9 eV. Sorted afterwards, those with a face that is said to be made neutral by a partly filled plane, or with a warning of a field, did no better than predicting no change, and those with a gap of over 6 eV were about 1.2 eV off. The work and the dipole are unchecked. About a fifth of the library was added after this comparison: most of its magnets, ordered alloys and semimetals, every crystal of over 24 atoms, and those with Pr, Nd or a noble gas.", "properties": {"valence offset": {"bar": "missed, with a mean error in a change of 0.92 eV, against a bar of 0.35 and 1.76 for predicting no change", "least_change_taken_as_resolved": "0.95 eV"}, "conduction offset": {"bar": "missed, with a mean error in a change of 0.70 eV, against a bar of 0.35 and 1.42 for predicting no change", "least_change_taken_as_resolved": "0.95 eV"}}}, "known_limit": "Our DFT code often warns that a k-mesh, which is shifted off Γ, lacks the crystal's symmetry. For 107 bulk crystals with that warning, the HSE06 gaps were within 0.1 eV of VASP's. Its effect on the slabs is untested.", "warnings": ["Under this face, HfZrO₄'s ordered cell has planes with unlike shares of Hf and Zr, where a random alloy's are alike. So its bare levels and the values belong to this ordering and ending, and needn't be the alloy's.", "HfZrO₄ is a small ordered cell, which stands for a crystal whose mixed atoms are usually disordered. Its gap and band edges may differ from a random one's by a few tenths of an eV.", "Nothing tests how far the two crystals would react in time, or whether this interface could be grown. Other faces, endings or oxygen contents can give very different values."], "caution": "Some of these results are doubtful; see the notes after them.", "substrate": {"formula": "Ba2ZrS4", "space_group": "I4/mmm", "lattice_lengths_A": [4.958, 4.958, 15.764], "face": "(001)", "cells_in_the_ending": 1, "outer_planes_before_relaxing": "S, Ba at 0.3 Å, ZrS₂ at 2.6 Å", "on_the_relaxed_bare_face": "each element's outermost atom lies at a depth of 0.0 Å for S, 0.4 Å for Ba and 2.5 Å for Zr", "hse06_gap_eV": 1.36, "r2scan_rvv10_gap_without_spin_orbit_coupling_eV": 0.9, "spin_orbit_coupling_included": true, "bare_ionisation_energy_eV": 4.93, "bare_electron_affinity_eV": 3.57}, "film": {"formula": "HfZrO4", "space_group": "P2_1", "lattice_lengths_A": [5.039, 5.06, 5.247], "face": "(001)", "cells_in_the_ending": 1, "outer_planes_before_relaxing": "O, O at 0.5 Å, Hf at 1.0 Å, Hf at 1.4 Å (the cut goes through a plane of O₂, and leaves it partly filled, with O)", "on_the_relaxed_bare_face": "each element's outermost atom lies at a depth of 0.0 Å for O, 0.9 Å for Hf and 3.6 Å for Zr", "note": "The lattice lengths are the unstrained crystal's, and the bare levels the strained film's.", "hse06_gap_eV": 5.72, "r2scan_rvv10_gap_without_spin_orbit_coupling_eV": 4.6, "spin_orbit_coupling_included": true, "bare_ionisation_energy_eV": 8.73, "bare_electron_affinity_eV": 3.01}, "fit": "1 cell of HfZrO₄(001) on 1 of Ba₂ZrS₄(001), with [010] along [010], in 24.6 Å² and 69 atoms; the film is strained by −1.6% and −2.0% in the plane and +1.6% along its normal", "values": {"valence_offset_eV": -2.09, "conduction_offset_eV": 2.26, "work_of_separation_J_per_m2": 1.01, "shortest_distance_across_A": 2.65, "interface_dipole_eV": 1.7, "alignment": "straddling (type I), with the lower conduction edge in Ba₂ZrS₄ and the higher valence edge in Ba₂ZrS₄"}, "standard_errors": {}, "definitions": {"valence_offset_eV": "The film's valence edge less the substrate's.", "conduction_offset_eV": "The film's conduction edge less the substrate's.", "work_of_separation_J_per_m2": "The energy to part the interface into two relaxed slabs, with the film still strained.", "shortest_distance_across_A": "The shortest distance between an atom of the substrate and one of the film.", "interface_dipole_eV": "How far joining raises the film's levels against the substrate's, from where a common vacuum level puts them."}, "search": ["the learned potential PET-MAD, with D3's dispersion, relaxed 32 placings of 2 pairs of endings, and has a work of separation of 1.05 J/m² for this one", "Ba₂ZrS₄ ends, before relaxing and in one cell of its face, in S, Ba at 0.3 Å, ZrS₂ at 2.6 Å", "HfZrO₄ ends, before relaxing and in one cell of its face, in O, O at 0.5 Å, Hf at 1.0 Å, Hf at 1.4 Å (the cut goes through a plane of O₂, and leaves it partly filled, with O)", "HfZrO₄'s indices are on its ordered cell's axes, and its (001) is the (100) face of its parent ferroelectric hafnia", "HfZrO₄ is chiral, and the search may have laid it in either hand"], "other_endings": ["in the same DFT with HfZrO₄ ending in O, O at 0.5 Å, Zr at 1.1 Å, Zr at 1.4 Å (the cut goes through a plane of O₂, and leaves it partly filled, with O), which ranks 0.10 J/m² behind: valence offset −2.09 eV, conduction offset +2.27 eV, dipole +1.56 eV and work of separation 0.92 J/m², with a bare ionisation energy of 8.58 eV for HfZrO₄ and Zr–S nearest across (its joined cell's furthest atom, of O, moved 0.63 Å)"], "bonding": "shortest distance across 2.65 Å (Hf–S, the film's atom first); contacts within 1.17 times their covalent radii and 0.7 Å of both atoms' shortest: Hf–S 4.1 per nm² at 2.65 Å, O–Ba 8.1 per nm² at 2.81–2.85 Å", "structure": {"cell_A": [[4.958, 0.0, 0.0], [0.0, 4.958, 0.0], [0.0, 0.0, 57.6]], "symbols": "S Ba Zr S S Ba S S Ba Zr S S Ba S S Ba Zr S S Ba S O O Zr Zr O O O O Hf Hf O O O O Zr Zr O O O O Hf Hf O O O O Zr Zr O O O O Hf Hf O O O O Zr Zr O O O O Hf Hf O O", "substrate_atoms": 21, "positions_from_the_learned_potential_A": [[4.95, 4.95, 6.87], [2.49, 2.48, 7.31], [0.0, 4.96, 9.41], [2.48, 4.96, 9.44], [0.01, 2.48, 9.44], [2.48, 2.48, 11.68], [0.0, 0.0, 12.02], [2.48, 2.48, 14.75], [0.0, 0.0, 15.09], [2.48, 2.48, 17.33], [4.96, 2.48, 17.33], [2.48, 4.96, 17.33], [4.96, 4.96, 19.56], [2.48, 2.48, 19.9], [4.96, 4.96, 22.63], [2.48, 2.48, 22.97], [4.95, 0.0, 25.19], [2.48, 0.01, 25.18], [0.0, 2.48, 25.2], [2.45, 2.53, 27.5], [0.03, 4.95, 27.73], [1.11, 3.8, 50.73], [3.79, 1.26, 50.55], [2.39, 0.01, 49.76], [4.92, 2.58, 49.58], [1.53, 1.54, 48.88], [3.62, 3.88, 48.58], [1.14, 3.92, 48.09], [4.06, 1.54, 47.74], [2.38, 2.59, 47.14], [4.87, 4.92, 46.81], [1.66, 0.96, 46.24], [3.61, 3.57, 45.8], [1.13, 3.57, 45.5], [4.21, 0.91, 44.99], [2.36, 4.92, 44.47], [4.83, 2.62, 44.12], [1.72, 1.67, 43.6], [3.59, 3.98, 43.03], [1.12, 3.98, 42.86], [4.18, 1.64, 42.32], [2.37, 2.62, 41.81], [4.85, 4.91, 41.46], [1.71, 0.92, 40.94], [3.6, 3.56, 40.4], [1.12, 3.56, 40.22], [4.21, 0.91, 39.66], [2.36, 4.92, 39.14], [4.83, 2.62, 38.79], [1.72, 1.67, 38.27], [3.59, 3.98, 37.71], [1.12, 3.98, 37.54], [4.18, 1.64, 36.99], [2.37, 2.62, 36.48], [4.85, 4.9, 36.13], [1.71, 0.92, 35.62], [3.61, 3.57, 35.13], [1.11, 3.57, 34.77], [4.16, 0.93, 34.33], [2.39, 4.95, 33.81], [4.83, 2.58, 33.41], [1.6, 1.56, 32.84], [3.42, 3.74, 32.58], [0.92, 3.89, 31.73], [4.06, 1.39, 31.54], [2.42, 2.56, 31.13], [4.9, 0.05, 30.37], [1.43, 1.4, 29.88], [3.37, 3.74, 29.84]], "relaxed_positions_A": [[4.95, 4.95, 6.87], [2.49, 2.48, 7.31], [0.0, 4.96, 9.41], [2.48, 4.96, 9.44], [0.01, 2.48, 9.44], [2.48, 2.48, 11.68], [0.0, 0.0, 12.02], [2.48, 2.48, 14.75], [0.0, 0.0, 15.09], [2.48, 2.48, 17.33], [4.96, 2.48, 17.33], [2.48, 4.96, 17.33], [4.96, 4.96, 19.56], [2.48, 2.48, 19.9], [4.96, 4.96, 22.63], [2.48, 2.48, 22.97], [4.96, 0.0, 25.18], [2.48, 0.0, 25.19], [-0.0, 2.48, 25.2], [2.46, 2.5, 27.51], [0.04, 4.95, 27.75], [1.08, 3.8, 50.75], [3.76, 1.26, 50.57], [2.36, 0.01, 49.78], [4.89, 2.58, 49.59], [1.5, 1.54, 48.9], [3.59, 3.88, 48.6], [1.12, 3.92, 48.11], [4.03, 1.54, 47.75], [2.35, 2.59, 47.15], [4.84, 4.92, 46.82], [1.63, 0.96, 46.26], [3.58, 3.57, 45.81], [1.1, 3.57, 45.52], [4.18, 0.91, 45.01], [2.33, 4.92, 44.48], [4.8, 2.62, 44.14], [1.69, 1.67, 43.61], [3.57, 3.98, 43.05], [1.09, 3.98, 42.88], [4.15, 1.64, 42.34], [2.34, 2.62, 41.82], [4.82, 4.91, 41.47], [1.68, 0.92, 40.96], [3.57, 3.56, 40.41], [1.09, 3.56, 40.24], [4.18, 0.91, 39.68], [2.33, 4.92, 39.16], [4.8, 2.62, 38.81], [1.69, 1.67, 38.29], [3.57, 3.98, 37.72], [1.09, 3.97, 37.55], [4.15, 1.64, 37.01], [2.34, 2.62, 36.49], [4.82, 4.9, 36.15], [1.68, 0.92, 35.63], [3.58, 3.57, 35.16], [1.08, 3.57, 34.8], [4.14, 0.92, 34.35], [2.36, 4.93, 33.82], [4.82, 2.56, 33.43], [1.6, 1.57, 32.88], [3.43, 3.75, 32.6], [0.92, 3.9, 31.77], [4.04, 1.39, 31.56], [2.41, 2.57, 31.14], [4.89, 0.05, 30.4], [1.41, 1.4, 29.92], [3.36, 3.74, 29.86]], "largest_force_eV_per_A": 0.013}, "notes_on_the_results": {"warnings": ["HfZrO₄'s bare levels, and so the dipole, are those of its partly filled plane, and may be far from a real surface's. So may the line-up, where the crystals hardly bond."]}, "run_times": ["structure search with the learned potential PET-MAD and D3 (69 atoms): 189 s on 16 vCPUs (AMD EPYC).", "r²SCAN+rVV10 potentials and edges of a bulk crystal in our DFT code, 2 runs (7 to 12 atoms): 7 to 9 s each on 16 vCPUs (AMD EPYC).", "HSE06 band edges of a bulk crystal in our DFT code, 2 runs (7 to 12 atoms): 10 to 15 s each on 16 vCPUs (AMD EPYC, Intel Xeon).", "r²SCAN+rVV10 relaxation of a slab in our DFT code, 5 runs (21 to 69 atoms): 34 to 161 s each on 16 vCPUs (AMD EPYC, Intel Xeon).", "r²SCAN+rVV10 single point of a slab in our DFT code, 5 runs (21 to 69 atoms): 6 to 62 s each on 16 vCPUs (AMD EPYC, Intel Xeon)."]}